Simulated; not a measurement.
{"series": "Paramagnetic pairs with Si on a site of Y in bixbyite Y₂O₃, at the charge 0", "what_changes": "its partner (a small v is a vacancy)", "about": "These values are gathered from the members' own records, and the series may have further members that aren't given here. A pair of members is compared in the methods that have both. The methods disagree on it if two put it in opposite orders, each by more than any stated margin, and it's otherwise too close to tell if one is within that margin. Signs are counted likewise. A percentage is null where the mean size is within the margin. Agreement between methods doesn't show that they're right.", "quantities": [{"quantity": "the principal hyperfine coupling of ¹⁷O, for the shell and along the axis where it's largest in HSE06, in MHz", "methods_and_checks": ["These are calculated by DFT in VASP, in HSE06, a dielectric-dependent PBE0, r²SCAN and PBEsol, all at HSE06's static structure, with no spin–orbit coupling. Even in the hybrids, a small isotropic part can be off by tens of per cent or more for that reason, as each record's tests on radicals show. Each cell has one k-point. For the same spin density a coupling goes as 1/S. Against measured couplings, HSE06's median error in size was 7% for nuclei other than transition-metal guests' own, which passed our check, and 39% for those, which missed it: d³ and d⁵ ions were too small, and the d⁷ and d⁸ ions of Co, Ni and Cu too large."], "members": [{"member": "Al_Y, S = 1/2", "note": "on site 1 of Y's 2 kinds (6 O at a mean 2.28 Å in the crystal) and site 2 of Y's 2 kinds (6 O at a mean 2.28 Å in the crystal); never the lowest charge", "HSE06": -39.3, "DD-PBE0": -39.9, "r²SCAN": -40.6, "PBEsol": -37.1}, {"member": "v_O, S = 1/2", "note": "on site 2 of Y's 2 kinds (6 O at a mean 2.28 Å in the crystal); never the lowest charge", "HSE06": -21.1, "DD-PBE0": -21.5, "r²SCAN": -25.8, "PBEsol": -15.7}], "agreement": {"margin": 1.0, "all methods": {"on_each_member's_sign": {"agree": 2, "disagree": 0}, "on_each_pair's_order": {"agree": 1, "disagree": 0}}, "DD-PBE0 against HSE06": {"on_each_member's_sign": {"agree": 2, "disagree": 0}, "on_each_pair's_order": {"agree": 1, "disagree": 0}, "mean_difference": -0.5, "mean_absolute_difference_as_percent_of_the_mean_size": 1.7, "mean_absolute_difference_in_changes_between_members_as_percent_of_their_mean_size": 1.1}, "r²SCAN against HSE06": {"on_each_member's_sign": {"agree": 2, "disagree": 0}, "on_each_pair's_order": {"agree": 1, "disagree": 0}, "mean_difference": -3.0, "mean_absolute_difference_as_percent_of_the_mean_size": 9.9, "mean_absolute_difference_in_changes_between_members_as_percent_of_their_mean_size": 18.7}, "PBEsol against HSE06": {"on_each_member's_sign": {"agree": 2, "disagree": 0}, "on_each_pair's_order": {"agree": 1, "disagree": 0}, "mean_difference": 3.8, "mean_absolute_difference_as_percent_of_the_mean_size": 12.6, "mean_absolute_difference_in_changes_between_members_as_percent_of_their_mean_size": 17.6}}}, {"quantity": "the principal hyperfine coupling of ⁸⁹Y, for the shell and along the axis where it's largest in HSE06, in MHz", "methods_and_checks": ["These are calculated by DFT in VASP, in HSE06, a dielectric-dependent PBE0, r²SCAN and PBEsol, all at HSE06's static structure, with no spin–orbit coupling. Even in the hybrids, a small isotropic part can be off by tens of per cent or more for that reason, as each record's tests on radicals show. Each cell has one k-point. For the same spin density a coupling goes as 1/S. Against measured couplings, HSE06's median error in size was 7% for nuclei other than transition-metal guests' own, which passed our check, and 39% for those, which missed it: d³ and d⁵ ions were too small, and the d⁷ and d⁸ ions of Co, Ni and Cu too large."], "members": [{"member": "Al_Y, S = 1/2", "note": "on site 1 of Y's 2 kinds (6 O at a mean 2.28 Å in the crystal) and site 2 of Y's 2 kinds (6 O at a mean 2.28 Å in the crystal); never the lowest charge", "HSE06": -94.9, "DD-PBE0": -95.4, "r²SCAN": -97.3, "PBEsol": -92.6}, {"member": "v_O, S = 1/2", "note": "on site 2 of Y's 2 kinds (6 O at a mean 2.28 Å in the crystal); never the lowest charge", "HSE06": -24.1, "DD-PBE0": -23.9, "r²SCAN": -27.9, "PBEsol": -29.3}], "agreement": {"margin": 1.0, "all methods": {"on_each_member's_sign": {"agree": 2, "disagree": 0}, "on_each_pair's_order": {"agree": 1, "disagree": 0}}, "DD-PBE0 against HSE06": {"on_each_member's_sign": {"agree": 2, "disagree": 0}, "on_each_pair's_order": {"agree": 1, "disagree": 0}, "mean_difference": -0.15, "mean_absolute_difference_as_percent_of_the_mean_size": 0.6, "mean_absolute_difference_in_changes_between_members_as_percent_of_their_mean_size": 1.0}, "r²SCAN against HSE06": {"on_each_member's_sign": {"agree": 2, "disagree": 0}, "on_each_pair's_order": {"agree": 1, "disagree": 0}, "mean_difference": -3.1, "mean_absolute_difference_as_percent_of_the_mean_size": 5.2, "mean_absolute_difference_in_changes_between_members_as_percent_of_their_mean_size": 2.0}, "PBEsol against HSE06": {"on_each_member's_sign": {"agree": 2, "disagree": 0}, "on_each_pair's_order": {"agree": 1, "disagree": 0}, "mean_difference": -1.45, "mean_absolute_difference_as_percent_of_the_mean_size": 6.3, "mean_absolute_difference_in_changes_between_members_as_percent_of_their_mean_size": 10.6}}}]}